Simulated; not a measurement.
{"formula": "BaPd2Te4", "space_group": "P2_1/m", "property": "orbital make-up of the electronic states", "method": {"name": "r²SCAN+rVV10, with Löwdin's projections of the states", "program": "our DFT code", "known_error": "In our tests on 61 crystals, our DFT code and VASP agreed within 0.05 eV on a centre and 1 point on a share nine times in ten, but another choice of orbitals often changes a share by 10 to 60% of itself, and typically moves a centre by 0.1 eV, or by 0.3 for an early metal's d and 0.7 for a metal's p."}, "notes": ["Our DFT code projects the states on free atoms' orbitals, made orthogonal by Löwdin's method, and our own script averages over energy, so counts and shares are approximate.", "A shell's centre is the mean energy of the middle 80% of its filled states, over all its element's atoms, and its marks are the means around their 10% and 90% points. Its count includes its share of the bonds, so a formally empty shell has one too.", "Energies are from the valence-band top, and states are counted down to −12 eV, or −17 for Ba 5p, Te 5s and Te 5p. A shell may have gaps between its marks, so its centre is a mean and needn't be a level. Weight in a distant band can pull a mark far out, and the centre too.", "The shares of the highest filled and the lowest empty state are means over any states that are degenerate with them. Those within 0.3 eV can differ, since a flatter band nearby can outweigh that state.", "The rest of the states lies in shells that aren't named, such as most elements' outer s, or in no orbital, as between the atoms. Most metals' empty p shells aren't projected on, so their neighbours' counts and shares take in part of that weight.", "The empty d shell of Ba is projected on for the shares, and not for the counts.", "The d shell of Ba is wide enough to take in part of the neighbours' states, so its weight in the filled states can be too high.", "These states are calculated without spin–orbit coupling, which would split Ba 5p and Te 5p.", "The remaining notes are on the crystal's structure and ground state.", "Without spin–orbit coupling, a narrow gap in r²SCAN+rVV10 of a compound of Sb, Te, Hg or Tl can be too wide as well as too narrow."], "values": {"filled_shells": {"Ba 5p": {"electrons_per_atom": 6.0, "centre_eV": -13.58, "lower_mark_eV": -13.7, "upper_mark_eV": -13.0}, "Pd 4d": {"electrons_per_atom": 9.3, "centre_eV": -2.7, "lower_mark_eV": -4.6, "upper_mark_eV": -1.2}, "Te 5s": {"electrons_per_atom": 1.8, "centre_eV": -11.06, "lower_mark_eV": -12.4, "upper_mark_eV": -7.4}, "Te 5p": {"electrons_per_atom": 4.4, "centre_eV": -2.61, "lower_mark_eV": -4.9, "upper_mark_eV": -0.6}}, "shares_within_0.3_eV_of_the_valence_band_top_percent": {"Te 5p": 78, "Pd 4d": 14, "Ba 5d": 3, "Te 5s": 1, "the rest": 4}, "shares_within_0.3_eV_of_the_conduction_band_bottom_percent": {"Te 5p": 57, "Pd 4d": 23, "Te 5s": 7, "Ba 5d": 6, "the rest": 7}, "shares_of_the_highest_filled_state_percent": {"Te 5p": 84, "Pd 4d": 12, "the rest": 3}, "shares_of_the_lowest_empty_state_percent": {"Te 5p": 62, "Pd 4d": 21, "Ba 5d": 6, "Te 5s": 5, "the rest": 6}}, "structure": {"cell": {"a": 7.359, "b": 7.658, "c": 8.064, "beta": 108.12}, "sites": [["Ba", "2e", 0.2949, 0.25, 0.4957], ["Pd", "2a", 0, 0, 0], ["Pd", "2e", 0.5146, 0.25, 1.0083], ["Te", "2e", 0.0588, 0.25, 0.8036], ["Te", "2e", 0.7866, 0.25, 0.468], ["Te", "4f", 0.3686, 0.003, 0.1528]], "relaxed_in": "r²SCAN+rVV10", "starting_structure": "a guess, made by putting other elements into another crystal's structure, and relaxing or resizing it with learned potentials"}, "ground_state": {"method": "r²SCAN+rVV10", "program": "our DFT code", "energy_above_hull_meV_per_atom": 81, "magnetic_order": "none"}, "notes_on_the_results": {"notes": ["The highest energy at which Ba 5p holds most of the states is −13.43 eV, and the next band begins 0.60 eV above that."]}, "run_times": {"this_property": ["Our DFT code, r²SCAN+rVV10 single point with density of states, 2 runs (14 atoms, 80 k-points, 8×8×8 k-mesh for the density of states): 69 s to 1.8 min each on 16 vCPUs.", "Of these, the runs added for the analysis of the shells (methods run: r²SCAN+rVV10) used 29 vCPU-minutes.", "Of these, the runs added for the analysis of the band edges (methods run: r²SCAN+rVV10) used 18 vCPU-minutes.", "A calculation may also rest on runs that weren't added for it."]}}